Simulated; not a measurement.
{"formula": "Ni2Ge3", "space_group": "Pnma", "property": "Bader charges", "method": {"name": "r²SCAN, with Bader's analysis of the density", "program": "our DFT code", "known_error": "In our tests on over 100 crystals, our DFT code's and VASP's mean charges of an element differed by 0.01 e in the median, and by about 0.3 e at most, in perchlorates, where our DFT code's match a calculation with all the electrons."}, "notes": ["Sites are numbered by element in the order of the structure's list, and are given only where an element's atoms differ by 0.05 e or more.", "A Bader charge is not an oxidation state: in a salt it's usually smaller, and in an alloy it also counts how the atoms share the space.", "Our own script averages the atoms' charges, and gives any maximum of the density on a bond between two like atoms of a non-metal or metalloid to those atoms.", "Electrons between the atoms, as in an electride, count as an atom's unless the density has a maximum there."], "structure": {"cell": {"a": 15.959, "b": 3.084, "c": 5.946}, "sites": [["Ni", "4c", 0.0007, 0.25, 0.1899], ["Ni", "4c", 0.3332, 0.25, 0.2067], ["Ge", "4c", 0.0704, 0.25, 0.5515], ["Ge", "4c", 0.2672, 0.25, 0.8475], ["Ge", "4c", 0.3911, 0.25, 0.5826]], "relaxed_in": "r²SCAN", "starting_structure": "a guess, made by putting other elements into another crystal's structure, and relaxing or resizing it with learned potentials"}, "values": {"mean_charges_e": {"Ni": -0.24, "Ge": 0.16}, "charges_of_unlike_sites_e": {"Ni1": -0.22, "Ni2": -0.27, "Ge1": 0.2, "Ge2": 0.19, "Ge3": 0.09}, "mean_basin_volumes_Å3": {"Ni": 12.4, "Ge": 16.1}}, "ground_state": {"method": "r²SCAN", "program": "our DFT code", "energy_above_hull_meV_per_atom": 86, "magnetic_order": "none"}, "run_times": {"this_property": ["Our DFT code, r²SCAN single point with Bader charges (20 atoms, 336 k-points): 36 s on 16 vCPUs (AMD EPYC)."]}}